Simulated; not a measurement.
{"formula": "Ta3Mn8Ga", "space_group": "P3m1", "property": "plasma frequency and Fermi velocity", "method": {"name": "r²SCAN", "program": "The DFT code and BoltzTraP2 26.3.1", "known_error": "In our tests on 28 metals, its plasma frequencies missed the measured ones by 13% in the median and were mostly too high, most of all in the magnets Fe and FeSn, at 1.7 and 2.6 times the measured."}, "notes": ["BoltzTraP2 interpolated the bands from 1352 irreducible k-points. The sums over the Fermi surface are at 300 K, without spin–orbit coupling, averaged over magnetic domains. The plasma frequency is Drude's, unscreened. All electrons are taken to have one mean free path λ, which isn't calculated. Correlations that make electrons heavier are left out.", "These are the figures of the magnetic order that is given, and can change much with that order.", "The remaining notes are on the crystal's structure and ground state.", "A non-collinear magnetic order, of which none was calculated, may be lower.", "r²SCAN can give a metal moments that are too large, or that the real one lacks, and can choose the wrong order."], "caution": "The crystal's structure or ground state is in some doubt; see the notes after the results.", "structure": {"cell": {"a": 4.899, "c": 7.914}, "sites": [["Ta", "1a", 0, 0, 0], ["Ta", "1a", 0, 0, 0.3687], ["Ta", "1b", "1/3", "2/3", 0.5093], ["Mn", "1c", "2/3", "1/3", 0.426], ["Mn", "1c", "2/3", "1/3", 0.9299], ["Mn", "3d", 0.4945, 0.5055, 0.18], ["Mn", "3d", 0.8374, 0.1626, 0.6814], ["Ga", "1b", "1/3", "2/3", 0.8701]], "relaxed_in": "r²SCAN", "starting_structure": "a guess, made by putting other elements into another crystal's structure, and relaxing or resizing it with learned potentials"}, "values": {"plasma_frequency_eV": 1.14, "rms_fermi_velocity_1e5_m_per_s": 1.17, "resistivity_times_mean_free_path_1e-16_ohm_m2": 48.3, "lowest_plasma_frequency_eV": 1.09, "highest_plasma_frequency_eV": 1.24, "resistivity_times_mean_free_path_along_best_axis_1e-16_ohm_m2": 41.7, "resistivity_times_mean_free_path_along_worst_axis_1e-16_ohm_m2": 52.4}, "ground_state": {"method": "r²SCAN", "program": "dft", "energy_above_hull_meV_per_atom": 60, "magnetic_order": "antiferromagnetic"}, "notes_on_the_results": {"notes": ["The plasma frequency is 1.09 eV in the ab plane and 1.24 along c, with a root mean square of 1.14. On their own k-mesh, these sums have 0.50 states per eV and atom at the Fermi level.", "The resistivity times λ is 52.4 × 10⁻¹⁶ Ω m² in the ab plane and 41.7 along c, with a harmonic mean of 48.3.", "The remaining notes are on the crystal's structure and ground state.", "In its magnetic order, a distortion strains the crystal by up to 1.0% and shifts atoms by up to 0.07 Å, which is averaged out in the structure that is given."]}, "run_times": {"this_property": ["r²SCAN single point with band energies, 15 runs (24 atoms, 400 k-points, spin-polarised): from 1.7 min (bands at 72 k-points) to 3.8 min (bands at 271 k-points) on 16 vCPUs (AMD EPYC), summing to 48 min.", "BoltzTraP2, band interpolation and Boltzmann transport, 4 runs (24 atoms, 22 bands): from 5 s (72 irreducible k-points) to 12 s (1,352 irreducible k-points) on 4 vCPUs (AMD EPYC), summing to 27 s.", "Together these used 13 vCPU-hours."]}}